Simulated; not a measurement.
{"material": "I4/mmm KAgO(110) on P-3m1 Ge₂As₂Te₅(0001)", "family": "junctions of semiconductors and insulators", "design": {"substrate": "Ge2As2Te5", "film": "KAgO", "fit": 1}, "method": "One abrupt interface between two stoichiometric slabs in vacuum, at 0 K, with the film strained to the substrate. Indices are on the axes of each space group's standard setting. Each crystal was relaxed beforehand in r²SCAN+rVV10 in VASP. The learned potential PET-MAD ranked its faces and endings, and with D3 chose the arrangement, and but for magnetic metals and some other magnets set the film's thinning and inner displacements and each slab's far face, which DFT holds as they are. r²SCAN+rVV10 in our DFT code (PAW, 480 eV, dipole correction) relaxed up to 6 Å on each side of the interface, and the same atoms of each slab alone, for up to three pairs of endings. The values are those of the pair with the highest work of separation less the cost of its two cuts, which is the potential's less what the bare slabs gain in DFT. Band edges are those of the unstrained bulk crystals in HSE06, plus any spin–orbit shift from r²SCAN in VASP, lined up by the atoms' potentials in each slab's middle, and followed to the interface along any field there.", "check_against_measurements": {"summary": "The valence offsets were compared with published measurements on 103 pairs, whatever face was measured, and the conduction offsets on 40, many of them derived from measured gaps. They were 0.91 and 0.93 eV off (root mean square). Half of the valence offsets were within 0.38 eV, but 19 missed by over 1 eV, and the worst by 3.9 eV. Sorted afterwards, those with a face that is said to be made neutral by a partly filled plane, or with a warning of a field, did no better than predicting no change, and those with a gap of over 6 eV were about 1.2 eV off. The work and the dipole are unchecked. About a fifth of the library was added after this comparison: most of its magnets, ordered alloys and semimetals, every crystal of over 24 atoms, and those with Pr, Nd or a noble gas.", "properties": {"valence offset": {"bar": "missed, with a mean error in a change of 0.92 eV, against a bar of 0.35 and 1.76 for predicting no change", "least_change_taken_as_resolved": "0.95 eV"}, "conduction offset": {"bar": "missed, with a mean error in a change of 0.70 eV, against a bar of 0.35 and 1.42 for predicting no change", "least_change_taken_as_resolved": "0.95 eV"}}}, "known_limit": "Our DFT code often warns that a k-mesh, which is shifted off Γ, lacks the crystal's symmetry. For 107 bulk crystals with that warning, the HSE06 gaps were within 0.1 eV of VASP's. Its effect on the slabs is untested.", "warnings": ["Spin–orbit coupling may close or invert Ge₂As₂Te₅'s gap, which these edges don't allow for, so they may be out by a few tenths of an eV.", "Nothing tests how far the two crystals would react in time, or whether this interface could be grown. Other faces, endings or oxygen contents can give very different values."], "substrate": {"formula": "Ge2As2Te5", "space_group": "P-3m1", "lattice_lengths_A": [4.111, 4.111, 16.885], "face": "(0001)", "cells_in_the_ending": 1, "outer_planes_before_relaxing": "Te, As at 1.5 Å", "on_the_relaxed_bare_face": "each element's outermost atom lies at a depth of 0.0 Å for Te, 1.5 Å for As and 5.1 Å for Ge", "hse06_gap_eV": 0.45, "r2scan_rvv10_gap_without_spin_orbit_coupling_eV": 0.33, "spin_orbit_coupling_included": true, "bare_ionisation_energy_eV": 4.74, "bare_electron_affinity_eV": 4.29}, "film": {"formula": "KAgO", "space_group": "I4/mmm", "lattice_lengths_A": [9.773, 9.773, 5.406], "face": "(110)", "cells_in_the_ending": 1, "outer_planes_before_relaxing": "K₂AgO₂, Ag₂ at 2.2 Å", "on_the_relaxed_bare_face": "each element's outermost atom lies at a depth of 0.0 Å for K, 0.3 Å for O and 0.3 Å for Ag", "note": "The lattice lengths are the unstrained crystal's, and the bare levels the strained film's.", "hse06_gap_eV": 2.96, "r2scan_rvv10_gap_without_spin_orbit_coupling_eV": 1.88, "spin_orbit_coupling_included": true, "bare_ionisation_energy_eV": 4.16, "bare_electron_affinity_eV": 1.2}, "fit": "2 cells of KAgO(110) on 5 of Ge₂As₂Te₅(0001), with [1-1-1] along [1-100], in 73.2 Å² and 162 atoms; the film is strained by +2.3% and −4.2% in the plane and +0.9% along its normal", "values": {"valence_offset_eV": -0.39, "conduction_offset_eV": 2.11, "work_of_separation_J_per_m2": 0.33, "shortest_distance_across_A": 3.43, "interface_dipole_eV": -0.97, "alignment": "straddling (type I), with the lower conduction edge in Ge₂As₂Te₅ and the higher valence edge in Ge₂As₂Te₅"}, "standard_errors": {}, "definitions": {"valence_offset_eV": "The film's valence edge less the substrate's.", "conduction_offset_eV": "The film's conduction edge less the substrate's.", "work_of_separation_J_per_m2": "The energy to part the interface into two relaxed slabs, with the film still strained.", "shortest_distance_across_A": "The shortest distance between an atom of the substrate and one of the film.", "interface_dipole_eV": "How far joining raises the film's levels against the substrate's, from where a common vacuum level puts them."}, "search": ["the learned potential PET-MAD, with D3's dispersion, relaxed 32 placings, and has a work of separation of 0.46 J/m² for this one", "Ge₂As₂Te₅ ends, before relaxing and in one cell of its face, in Te, As at 1.5 Å", "KAgO ends, before relaxing and in one cell of its face, in K₂AgO₂, Ag₂ at 2.2 Å"], "other_endings": [], "bonding": "shortest distance across 3.43 Å (O–Te, the film's atom first); contacts within 1.17 times their covalent radii and 0.7 Å of both atoms' shortest: K–Te 10.9 per nm² at 3.59–3.88 Å", "structure": {"cell_A": [[0.0, 7.12, 0.0], [-10.278, -3.56, 0.0], [0.0, 0.0, 67.2]], "symbols": "Te As Te Ge Te Ge Te As Te Te As Te Ge Te Ge Te As Te Te As Te Ge Te Ge Te As Te Te As Te Ge Te Ge Te As Te Te As Te Ge Te Ge Te As Te Te As Te Ge Te Ge Te As Te Te As Te Ge Te Ge Te As Te Te As Te Ge Te Ge Te As Te Te As Te Ge Te Ge Te As Te Te As Te Ge Te Ge Te As Te K K Ag O O Ag Ag O O Ag K K K K Ag O O Ag Ag O O Ag K K K K Ag O O Ag Ag O O Ag K K K K Ag O O Ag Ag O O Ag K K K K Ag O O Ag Ag O O Ag K K K K Ag O O Ag Ag O O Ag K K", "substrate_atoms": 90, "positions_from_the_learned_potential_A": [[-6.17, 1.19, 7.42], [-8.22, 0.0, 8.98], [-8.22, 2.37, 10.81], [-6.17, 1.19, 12.5], [-8.22, 0.0, 14.28], [-8.22, 2.37, 16.05], [-6.17, 1.19, 17.75], [-8.22, 0.0, 19.62], [-8.22, 2.37, 21.15], [-6.17, 1.19, 24.29], [-8.22, 0.0, 25.82], [-8.22, 2.37, 27.69], [-6.17, 1.19, 29.39], [-8.22, 0.0, 31.16], [-8.22, 2.37, 32.94], [-6.17, 1.19, 34.69], [-8.24, 0.05, 36.47], [-8.23, 2.36, 38.01], [-2.05, 1.19, 7.42], [-4.11, 0.0, 8.98], [-4.11, 2.37, 10.81], [-2.06, 1.19, 12.5], [-4.11, 0.0, 14.28], [-4.11, 2.37, 16.05], [-2.06, 1.19, 17.75], [-4.11, 0.0, 19.62], [-4.11, 2.37, 21.15], [-2.06, 1.19, 24.29], [-4.11, 0.0, 25.82], [-4.11, 2.37, 27.69], [-2.06, 1.19, 29.39], [-4.11, 0.0, 31.16], [-4.11, 2.37, 32.94], [-2.05, 1.18, 34.66], [-4.13, -0.01, 36.49], [-4.1, 2.38, 38.03], [-4.11, 4.75, 7.42], [-6.17, 3.56, 8.98], [-6.16, -1.19, 10.81], [-4.11, 4.75, 12.5], [-6.17, 3.56, 14.28], [-6.17, -1.19, 16.05], [-4.11, 4.75, 17.75], [-6.17, 3.56, 19.62], [-6.17, -1.19, 21.15], [-4.11, 4.75, 24.29], [-6.17, 3.56, 25.82], [-6.17, -1.19, 27.69], [-4.11, 4.75, 29.39], [-6.17, 3.56, 31.16], [-6.17, -1.19, 32.94], [-4.12, 4.75, 34.67], [-6.16, 3.56, 36.45], [-6.16, -1.17, 38.05], [-8.22, -2.37, 7.42], [-10.28, -3.56, 8.98], [-10.27, -1.19, 10.81], [-8.22, -2.37, 12.5], [0.0, 0.0, 14.28], [-0.0, 2.37, 16.05], [-8.22, -2.37, 17.75], [0.0, 0.0, 19.62], [-0.0, 2.37, 21.15], [-8.22, -2.37, 24.29], [0.0, 0.0, 25.82], [-0.0, 2.37, 27.69], [-8.22, -2.37, 29.39], [0.0, 0.0, 31.16], [-0.0, 2.37, 32.94], [-8.21, -2.38, 34.64], [-0.05, 0.0, 36.46], [-10.28, -1.21, 38.04], [-10.28, 1.19, 7.42], [-2.05, 3.56, 8.98], [-2.05, 5.94, 10.81], [-10.28, 1.19, 12.5], [-2.06, 3.56, 14.28], [-2.06, 5.93, 16.05], [-10.28, 1.19, 17.75], [-2.06, 3.56, 19.62], [-2.06, 5.93, 21.15], [-10.28, 1.19, 24.29], [-2.06, 3.56, 25.82], [-2.06, 5.93, 27.69], [-10.28, 1.19, 29.39], [-2.06, 3.56, 31.16], [-2.06, 5.93, 32.94], [-10.27, 1.18, 34.65], [-2.05, 3.54, 36.48], [-2.06, 5.94, 38.05], [-6.88, 0.93, 59.78], [-5.17, 4.04, 59.78], [-3.46, -0.18, 59.48], [-4.28, 1.68, 59.47], [-7.77, 3.29, 59.48], [-7.79, 3.24, 57.43], [-4.27, 1.74, 57.42], [-7.81, 3.28, 55.38], [-4.26, 1.69, 55.37], [-3.47, -0.19, 55.37], [-5.22, 4.08, 55.18], [-6.85, 0.88, 55.18], [-4.28, 1.78, 52.7], [-7.79, 3.19, 52.7], [-0.9, 0.7, 52.52], [-6.82, 0.8, 52.51], [-5.24, 4.17, 52.51], [-5.24, 4.14, 50.46], [-6.83, 0.83, 50.46], [-5.24, 4.17, 48.41], [-6.83, 0.8, 48.41], [-0.9, 0.7, 48.4], [-7.79, 3.19, 48.21], [-4.28, 1.78, 48.21], [-6.87, 0.89, 45.73], [-5.22, 4.09, 45.72], [-8.61, -1.96, 45.57], [-4.27, 1.69, 45.58], [-7.81, 3.3, 45.57], [-7.8, 3.26, 43.51], [-4.31, 1.73, 43.53], [-7.79, 3.31, 41.48], [-4.32, 1.68, 41.5], [-8.62, -1.95, 41.42], [-5.2, 4.04, 41.04], [-6.92, 0.95, 41.03], [-1.74, 2.71, 59.78], [-0.03, 5.82, 59.78], [-8.6, -1.96, 59.48], [-9.42, -0.1, 59.47], [-2.63, 5.07, 59.48], [-2.65, 5.02, 57.43], [-9.41, -0.04, 57.42], [-2.67, 5.06, 55.38], [-9.39, -0.09, 55.37], [-8.6, -1.97, 55.37], [-0.08, 5.86, 55.18], [-1.71, 2.66, 55.18], [-9.42, -0.0, 52.7], [-2.65, 4.97, 52.7], [-6.04, -1.08, 52.52], [-1.68, 2.58, 52.51], [-0.11, 5.95, 52.51], [-0.11, 5.92, 50.46], [-1.69, 2.61, 50.46], [-0.1, 5.95, 48.41], [-1.69, 2.58, 48.41], [-6.04, -1.08, 48.4], [-2.65, 4.97, 48.21], [-9.42, -0.01, 48.21], [-1.72, 2.67, 45.72], [-0.08, 5.87, 45.72], [-3.47, -0.18, 45.58], [-9.41, -0.09, 45.57], [-2.67, 5.08, 45.58], [-2.67, 5.04, 43.52], [-9.43, -0.05, 43.51], [-2.67, 5.08, 41.49], [-9.45, -0.1, 41.48], [-3.49, -0.18, 41.44], [-0.04, 5.81, 41.04], [-1.81, 2.74, 41.06]], "relaxed_positions_A": [[-6.17, 1.19, 7.42], [-8.22, 0.0, 8.98], [-8.22, 2.37, 10.81], [-6.17, 1.19, 12.5], [-8.22, 0.0, 14.28], [-8.22, 2.37, 16.05], [-6.17, 1.19, 17.75], [-8.22, 0.0, 19.62], [-8.22, 2.37, 21.15], [-6.17, 1.19, 24.29], [-8.22, 0.0, 25.82], [-8.22, 2.37, 27.69], [-6.17, 1.19, 29.39], [-8.22, 0.0, 31.16], [-8.22, 2.37, 32.94], [-6.17, 1.2, 34.69], [-8.23, 0.07, 36.51], [-8.23, 2.38, 38.04], [-2.05, 1.19, 7.42], [-4.11, 0.0, 8.98], [-4.11, 2.37, 10.81], [-2.06, 1.19, 12.5], [-4.11, 0.0, 14.28], [-4.11, 2.37, 16.05], [-2.06, 1.19, 17.75], [-4.11, 0.0, 19.62], [-4.11, 2.37, 21.15], [-2.06, 1.19, 24.29], [-4.11, 0.0, 25.82], [-4.11, 2.37, 27.69], [-2.06, 1.19, 29.39], [-4.11, 0.0, 31.16], [-4.11, 2.37, 32.94], [-2.05, 1.19, 34.66], [-4.13, -0.02, 36.54], [-4.1, 2.36, 38.06], [-4.11, 4.75, 7.42], [-6.17, 3.56, 8.98], [-6.16, -1.19, 10.81], [-4.11, 4.75, 12.5], [-6.17, 3.56, 14.28], [-6.17, -1.19, 16.05], [-4.11, 4.75, 17.75], [-6.17, 3.56, 19.62], [-6.17, -1.19, 21.15], [-4.11, 4.75, 24.29], [-6.17, 3.56, 25.82], [-6.17, -1.19, 27.69], [-4.11, 4.75, 29.39], [-6.17, 3.56, 31.16], [-6.17, -1.19, 32.94], [-4.12, 4.75, 34.66], [-6.14, 3.56, 36.47], [-6.16, -1.17, 38.07], [-8.22, -2.37, 7.42], [-10.28, -3.56, 8.98], [-10.27, -1.19, 10.81], [-8.22, -2.37, 12.5], [0.0, 0.0, 14.28], [0.0, 2.37, 16.05], [-8.22, -2.37, 17.75], [0.0, 0.0, 19.62], [0.0, 2.37, 21.15], [-8.22, -2.37, 24.29], [0.0, 0.0, 25.82], [0.0, 2.37, 27.69], [-8.22, -2.37, 29.39], [0.0, 0.0, 31.16], [0.0, 2.37, 32.94], [-8.22, -2.38, 34.63], [-0.06, 0.0, 36.52], [-10.27, -1.2, 38.08], [-10.28, 1.19, 7.42], [-2.05, 3.56, 8.98], [-2.05, 5.94, 10.81], [-10.28, 1.19, 12.5], [-2.06, 3.56, 14.28], [-2.06, 5.93, 16.05], [-10.28, 1.19, 17.75], [-2.06, 3.56, 19.62], [-2.06, 5.93, 21.15], [-10.28, 1.19, 24.29], [-2.06, 3.56, 25.82], [-2.06, 5.93, 27.69], [-10.28, 1.19, 29.39], [-2.06, 3.56, 31.16], [-2.06, 5.93, 32.94], [-10.27, 1.18, 34.66], [-2.04, 3.52, 36.54], [-2.06, 5.93, 38.09], [-6.89, 0.94, 59.73], [-5.18, 4.05, 59.73], [-3.47, -0.17, 59.43], [-4.29, 1.69, 59.42], [-7.78, 3.3, 59.43], [-7.8, 3.25, 57.38], [-4.28, 1.75, 57.37], [-7.82, 3.29, 55.33], [-4.27, 1.7, 55.32], [-3.48, -0.18, 55.32], [-5.23, 4.09, 55.13], [-6.86, 0.9, 55.13], [-4.29, 1.79, 52.65], [-7.8, 3.2, 52.65], [-0.91, 0.72, 52.47], [-6.83, 0.81, 52.46], [-5.26, 4.18, 52.46], [-5.26, 4.15, 50.41], [-6.84, 0.84, 50.41], [-5.25, 4.18, 48.36], [-6.84, 0.81, 48.36], [-0.91, 0.71, 48.35], [-7.8, 3.2, 48.16], [-4.29, 1.79, 48.16], [-6.87, 0.89, 45.69], [-5.23, 4.1, 45.69], [-8.62, -1.96, 45.51], [-4.28, 1.69, 45.51], [-7.81, 3.3, 45.5], [-7.81, 3.29, 43.44], [-4.3, 1.71, 43.46], [-7.8, 3.31, 41.39], [-4.32, 1.68, 41.41], [-8.62, -1.96, 41.33], [-5.21, 4.06, 41.14], [-6.91, 0.93, 41.12], [-1.75, 2.72, 59.73], [-0.04, 5.83, 59.73], [-8.61, -1.95, 59.43], [-9.43, -0.09, 59.42], [-2.64, 5.08, 59.43], [-2.66, 5.03, 57.38], [-9.42, -0.03, 57.37], [-2.68, 5.07, 55.33], [-9.41, -0.08, 55.32], [-8.62, -1.96, 55.32], [-0.09, 5.87, 55.13], [-1.72, 2.68, 55.13], [-9.43, 0.01, 52.65], [-2.66, 4.98, 52.65], [-6.05, -1.07, 52.47], [-1.69, 2.59, 52.46], [-0.12, 5.96, 52.46], [-0.12, 5.93, 50.41], [-1.7, 2.62, 50.41], [-0.11, 5.96, 48.36], [-1.7, 2.59, 48.36], [-6.05, -1.07, 48.35], [-2.66, 4.98, 48.16], [-9.43, 0.01, 48.16], [-1.73, 2.67, 45.69], [-0.09, 5.88, 45.69], [-3.48, -0.17, 45.52], [-9.42, -0.09, 45.5], [-2.68, 5.08, 45.5], [-2.68, 5.06, 43.45], [-9.43, -0.08, 43.44], [-2.67, 5.09, 41.41], [-9.45, -0.1, 41.39], [-3.49, -0.17, 41.35], [-0.05, 5.83, 41.15], [-1.8, 2.73, 41.16]], "largest_force_eV_per_A": 0.015}, "run_times": ["structure search with the learned potential PET-MAD and D3 (162 atoms): 243 s on 16 vCPUs (AMD EPYC).", "r²SCAN+rVV10 potentials and edges of a bulk crystal in our DFT code, 2 runs (9 to 12 atoms): 10 to 13 s each on 16 vCPUs (AMD EPYC, Intel Xeon).", "HSE06 band edges of a bulk crystal in our DFT code, 2 runs (9 to 12 atoms): 16 to 20 s each on 16 vCPUs (AMD EPYC, Intel Xeon).", "r²SCAN+rVV10 relaxation of a slab in our DFT code, 3 runs (72 to 162 atoms): 95 to 1,667 s each on 16 vCPUs (AMD EPYC).", "r²SCAN+rVV10 single point of a slab in our DFT code, 3 runs (72 to 162 atoms): 44 to 538 s each on 16 vCPUs (AMD EPYC, Intel Xeon)."]}